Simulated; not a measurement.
{"material": "Cmcm TlI(010) on I4/mcm BaTe₂(112)", "family": "junctions of semiconductors and insulators", "design": {"substrate": "BaTe2", "film": "TlI", "fit": 1}, "method": "One abrupt interface between two stoichiometric slabs in vacuum, at 0 K, with the film strained to the substrate. Indices are on the axes of each space group's standard setting. Each crystal was relaxed beforehand in r²SCAN+rVV10 in VASP. The learned potential PET-MAD ranked its faces and endings, and with D3 chose the arrangement, and but for magnetic metals and some other magnets set the film's thinning and inner displacements and each slab's far face, which DFT holds as they are. r²SCAN+rVV10 in our DFT code (PAW, 480 eV, dipole correction) relaxed up to 6 Å on each side of the interface, and the same atoms of each slab alone, for up to three pairs of endings. The values are those of the pair with the highest work of separation less the cost of its two cuts, which is the potential's less what the bare slabs gain in DFT. Band edges are those of the unstrained bulk crystals in HSE06, plus any spin–orbit shift, lined up by the atoms' potentials in each slab's middle, and followed to the interface along any field there. The spin–orbit shifts of TlI are HSE06's own, on that build. They're how far the whole zone's edges move, against the mean potential, when the coupling is turned on. The spin–orbit shifts of BaTe₂ are from r²SCAN in VASP.", "check_against_measurements": {"summary": "The valence offsets were compared with published measurements on 103 pairs, whatever face was measured, and the conduction offsets on 40, many of them derived from measured gaps. They were 0.91 and 0.93 eV off (root mean square). Half of the valence offsets were within 0.38 eV, but 19 missed by over 1 eV, and the worst by 3.9 eV. Sorted afterwards, those with a face that is said to be made neutral by a partly filled plane, or with a warning of a field, did no better than predicting no change, and those with a gap of over 6 eV were about 1.2 eV off. The work and the dipole are unchecked. About a fifth of the library was added after this comparison: most of its magnets, ordered alloys and semimetals, every crystal of over 24 atoms, and those with Pr, Nd or a noble gas.", "properties": {"valence offset": {"bar": "missed, with a mean error in a change of 0.92 eV, against a bar of 0.35 and 1.76 for predicting no change", "least_change_taken_as_resolved": "0.95 eV"}, "conduction offset": {"bar": "missed, with a mean error in a change of 0.70 eV, against a bar of 0.35 and 1.42 for predicting no change", "least_change_taken_as_resolved": "0.95 eV"}}}, "known_limit": "Our DFT code often warns that a k-mesh, which is shifted off Γ, lacks the crystal's symmetry. For 107 bulk crystals with that warning, the HSE06 gaps were within 0.1 eV of VASP's. Its effect on the slabs is untested.", "warnings": ["Nothing tests how far the two crystals would react in time, or whether this interface could be grown. Other faces, endings or oxygen contents can give very different values."], "caution": "Some of these results are doubtful; see the notes after them.", "substrate": {"formula": "BaTe2", "space_group": "I4/mcm", "lattice_lengths_A": [7.206, 7.206, 8.941], "face": "(112)", "cells_in_the_ending": 1, "outer_planes_before_relaxing": "Te, Ba₂Te₂ at 0.9 Å, Te at 1.8 Å", "on_the_relaxed_bare_face": "each element's outermost atom lies at a depth of 0.0 Å for Te and 1.0 Å for Ba", "hse06_gap_eV": 1.06, "r2scan_rvv10_gap_without_spin_orbit_coupling_eV": 0.75, "spin_orbit_coupling_included": true, "bare_ionisation_energy_eV": 4.09, "bare_electron_affinity_eV": 3.04}, "film": {"formula": "TlI", "space_group": "Cmcm", "lattice_lengths_A": [4.593, 12.852, 5.215], "face": "(010)", "cells_in_the_ending": 1, "outer_planes_before_relaxing": "Tl, I at 0.4 Å", "on_the_relaxed_bare_face": "each element's outermost atom lies at a depth of 0.0 Å for Tl and 0.4 Å for I", "note": "The lattice lengths are the unstrained crystal's, and the bare levels the strained film's.", "hse06_gap_eV": 2.14, "r2scan_rvv10_gap_without_spin_orbit_coupling_eV": 2.4, "spin_orbit_coupling_included": true, "bare_ionisation_energy_eV": 5.18, "bare_electron_affinity_eV": 3.04}, "fit": "6 cells of TlI(010) on 2 of BaTe₂(112), with [001] along [1-10], in 138.2 Å² and 156 atoms; the film is strained by −1.6% and −2.3% in the plane and +1.1% along its normal", "values": {"valence_offset_eV": -1.18, "conduction_offset_eV": -0.1, "work_of_separation_J_per_m2": 0.42, "shortest_distance_across_A": 3.2, "interface_dipole_eV": -0.1, "alignment": "between types I and II, as the two conduction edges are nearly level"}, "standard_errors": {}, "definitions": {"valence_offset_eV": "The film's valence edge less the substrate's.", "conduction_offset_eV": "The film's conduction edge less the substrate's.", "work_of_separation_J_per_m2": "The energy to part the interface into two relaxed slabs, with the film still strained.", "shortest_distance_across_A": "The shortest distance between an atom of the substrate and one of the film.", "interface_dipole_eV": "How far joining raises the film's levels against the substrate's, from where a common vacuum level puts them."}, "search": ["the learned potential PET-MAD, with D3's dispersion, relaxed 32 placings, and has a work of separation of 0.41 J/m² for this one", "BaTe₂ ends, before relaxing and in one cell of its face, in Te, Ba₂Te₂ at 0.9 Å, Te at 1.8 Å", "TlI ends, before relaxing and in one cell of its face, in Tl, I at 0.4 Å"], "other_endings": [], "bonding": "shortest distance across 3.20 Å (Tl–Te, the film's atom first); contacts within 1.17 times their covalent radii and 0.7 Å of both atoms' shortest: Tl–Te 1.4 per nm² at 3.20–3.26 Å, I–Ba 2.9 per nm² at 3.56–3.66 Å, Tl–Ba 0.7 per nm² at 4.20 Å", "structure": {"cell_A": [[0.0, 10.191, 0.0], [-13.557, 0.0, 0.0], [0.0, 0.0, 56.0]], "symbols": "Te Ba Ba Te Te Te Te Ba Ba Te Te Te Te Ba Ba Te Te Te Te Ba Ba Te Te Te Te Ba Ba Te Te Te Te Ba Ba Te Te Te Te Ba Ba Te Te Te Te Ba Ba Te Te Te Te Ba Ba Te Te Te Te Ba Ba Te Te Te Te Ba Ba Te Te Te Te Ba Ba Te Te Te Te Ba Ba Te Te Te Te Ba Ba Te Te Te Tl I I Tl Tl I I Tl Tl I I Tl Tl I I Tl Tl I I Tl Tl I I Tl Tl I I Tl Tl I I Tl Tl I I Tl Tl I I Tl Tl I I Tl Tl I I Tl Tl I I Tl Tl I I Tl Tl I I Tl Tl I I Tl Tl I I Tl Tl I I Tl", "substrate_atoms": 84, "positions_from_the_learned_potential_A": [[-1.1, 7.64, 7.36], [-5.69, 10.14, 8.43], [-5.69, 5.15, 8.42], [-2.26, 1.15, 8.28], [-2.26, 3.95, 8.28], [-3.19, 7.65, 9.18], [-5.03, 2.55, 10.73], [-2.66, 5.08, 11.67], [-2.65, 0.02, 11.67], [-6.03, 6.25, 11.7], [-6.03, 9.03, 11.7], [-0.32, 2.55, 12.6], [-2.05, 7.64, 14.12], [-6.49, -0.0, 15.04], [-6.49, 5.1, 15.04], [-3.1, 1.15, 15.04], [-3.1, 3.94, 15.04], [-4.15, 7.64, 15.97], [-5.88, 2.55, 17.48], [-3.54, 5.1, 18.41], [-3.54, -0.0, 18.41], [-0.15, 6.25, 18.41], [-0.15, 9.04, 18.41], [-1.2, 2.55, 19.33], [-2.93, 7.64, 20.84], [-0.59, -0.0, 21.77], [-0.59, 5.1, 21.77], [-3.98, 1.15, 21.77], [-3.98, 3.94, 21.77], [-5.03, 7.64, 22.69], [-6.76, 2.55, 24.21], [-4.39, 5.08, 25.08], [-4.39, 0.01, 25.09], [-0.98, 6.25, 25.16], [-0.98, 9.04, 25.15], [-2.04, 2.56, 26.1], [-3.67, 7.62, 27.42], [-1.51, 0.01, 28.53], [-1.47, 5.08, 28.55], [-4.95, 1.13, 28.38], [-4.9, 3.92, 28.35], [-5.98, 7.67, 28.92], [-7.88, 7.64, 7.36], [-12.47, 10.14, 8.43], [-12.47, 5.15, 8.42], [-9.04, 1.15, 8.28], [-9.04, 3.95, 8.28], [-9.96, 7.65, 9.18], [-11.8, 2.55, 10.73], [-9.43, 5.08, 11.67], [-9.43, 0.02, 11.67], [-12.81, 6.25, 11.7], [-12.81, 9.03, 11.7], [-7.1, 2.55, 12.6], [-8.83, 7.64, 14.12], [-13.27, 10.19, 15.04], [-13.27, 5.1, 15.04], [-9.88, 1.15, 15.04], [-9.88, 3.94, 15.04], [-10.93, 7.64, 15.97], [-12.66, 2.55, 17.48], [-10.32, 5.1, 18.41], [-10.32, 10.19, 18.41], [-6.93, 6.25, 18.41], [-6.93, 9.04, 18.41], [-7.98, 2.55, 19.33], [-9.71, 7.64, 20.84], [-7.37, 10.19, 21.77], [-7.37, 5.1, 21.77], [-10.76, 1.15, 21.77], [-10.76, 3.94, 21.77], [-11.81, 7.64, 22.69], [-13.54, 2.55, 24.21], [-11.18, 5.08, 25.13], [-11.19, 0.02, 25.15], [-7.79, 6.26, 25.11], [-7.79, 9.04, 25.11], [-8.83, 2.56, 26.07], [-10.52, 7.63, 27.52], [-8.24, 0.02, 28.46], [-8.19, 5.08, 28.46], [-11.7, 1.14, 28.57], [-11.64, 3.93, 28.53], [-12.73, 7.66, 29.21], [-7.47, 10.15, 48.64], [-9.74, 7.61, 48.21], [-7.48, 10.16, 45.32], [-9.74, 7.61, 44.88], [-9.73, 10.16, 42.16], [-7.47, 7.61, 41.7], [-5.21, 10.16, 38.82], [-7.47, 7.61, 38.36], [-7.54, 10.17, 35.51], [-9.75, 7.61, 35.1], [-7.63, 10.17, 31.94], [-10.11, 7.61, 31.59], [-7.47, 5.06, 48.64], [-9.74, 2.52, 48.21], [-7.48, 5.06, 45.32], [-9.74, 2.52, 44.88], [-9.73, 5.06, 42.16], [-7.47, 2.52, 41.7], [-5.21, 5.06, 38.82], [-7.47, 2.52, 38.36], [-7.53, 5.05, 35.53], [-9.75, 2.52, 35.12], [-7.62, 5.07, 31.94], [-10.03, 2.53, 31.61], [-11.99, 10.15, 48.64], [-0.7, 7.61, 48.21], [-12.0, 10.16, 45.32], [-0.7, 7.61, 44.88], [-0.69, 10.16, 42.16], [-11.99, 7.61, 41.7], [-9.73, 10.16, 38.82], [-11.99, 7.61, 38.36], [-11.96, 10.18, 35.84], [-0.72, 7.62, 35.36], [-11.99, 10.17, 32.61], [-0.58, 7.63, 32.13], [-11.99, 5.06, 48.64], [-0.7, 2.52, 48.21], [-12.0, 5.06, 45.32], [-0.7, 2.52, 44.88], [-0.69, 5.06, 42.16], [-11.99, 2.52, 41.7], [-9.73, 5.06, 38.82], [-11.99, 2.52, 38.36], [-11.96, 5.05, 35.83], [-0.68, 2.52, 35.07], [-12.01, 5.07, 32.6], [-0.37, 2.5, 31.73], [-2.95, 10.15, 48.64], [-5.22, 7.61, 48.21], [-2.96, 10.16, 45.32], [-5.22, 7.61, 44.88], [-5.21, 10.16, 42.16], [-2.95, 7.61, 41.7], [-0.69, 10.16, 38.82], [-2.95, 7.61, 38.36], [-2.99, 0.04, 35.54], [-5.22, 7.61, 35.44], [-2.8, 0.03, 31.93], [-5.15, 7.61, 32.03], [-2.95, 5.06, 48.64], [-5.22, 2.52, 48.21], [-2.96, 5.06, 45.32], [-5.22, 2.52, 44.88], [-5.21, 5.06, 42.16], [-2.95, 2.52, 41.7], [-0.69, 5.06, 38.82], [-2.95, 2.52, 38.36], [-2.98, 5.0, 35.52], [-5.25, 2.52, 35.05], [-2.79, 5.02, 31.93], [-5.21, 2.53, 31.5]], "relaxed_positions_A": [[-1.1, 7.64, 7.36], [-5.69, 10.14, 8.43], [-5.69, 5.15, 8.42], [-2.26, 1.15, 8.28], [-2.26, 3.95, 8.28], [-3.19, 7.65, 9.18], [-5.03, 2.55, 10.73], [-2.66, 5.08, 11.67], [-2.65, 0.02, 11.67], [-6.03, 6.25, 11.7], [-6.03, 9.03, 11.7], [-0.32, 2.55, 12.6], [-2.05, 7.64, 14.12], [-6.49, 0.0, 15.04], [-6.49, 5.1, 15.04], [-3.1, 1.15, 15.04], [-3.1, 3.94, 15.04], [-4.15, 7.64, 15.97], [-5.88, 2.55, 17.48], [-3.54, 5.1, 18.41], [-3.54, 0.0, 18.41], [-0.15, 6.25, 18.41], [-0.15, 9.04, 18.41], [-1.2, 2.55, 19.33], [-2.93, 7.64, 20.84], [-0.59, 0.0, 21.77], [-0.59, 5.1, 21.77], [-3.98, 1.15, 21.77], [-3.98, 3.94, 21.77], [-5.03, 7.64, 22.69], [-6.76, 2.55, 24.21], [-4.39, 5.09, 25.09], [-4.39, 0.0, 25.1], [-0.99, 6.25, 25.16], [-0.99, 9.05, 25.15], [-2.05, 2.56, 26.09], [-3.68, 7.62, 27.43], [-1.51, 0.01, 28.53], [-1.46, 5.07, 28.54], [-4.96, 1.13, 28.38], [-4.9, 3.93, 28.36], [-5.99, 7.67, 28.93], [-7.88, 7.64, 7.36], [-12.47, 10.14, 8.43], [-12.47, 5.15, 8.42], [-9.04, 1.15, 8.28], [-9.04, 3.95, 8.28], [-9.96, 7.65, 9.18], [-11.8, 2.55, 10.73], [-9.43, 5.08, 11.67], [-9.43, 0.02, 11.67], [-12.81, 6.25, 11.7], [-12.81, 9.03, 11.7], [-7.1, 2.55, 12.6], [-8.83, 7.64, 14.12], [-13.27, 10.19, 15.04], [-13.27, 5.1, 15.04], [-9.88, 1.15, 15.04], [-9.88, 3.94, 15.04], [-10.93, 7.64, 15.97], [-12.66, 2.55, 17.48], [-10.32, 5.1, 18.41], [-10.32, 10.19, 18.41], [-6.93, 6.25, 18.41], [-6.93, 9.04, 18.41], [-7.98, 2.55, 19.33], [-9.71, 7.64, 20.84], [-7.37, 10.19, 21.77], [-7.37, 5.1, 21.77], [-10.76, 1.15, 21.77], [-10.76, 3.94, 21.77], [-11.81, 7.64, 22.69], [-13.54, 2.55, 24.21], [-11.19, 5.08, 25.13], [-11.19, 0.01, 25.15], [-7.8, 6.25, 25.11], [-7.8, 9.05, 25.11], [-8.84, 2.56, 26.07], [-10.51, 7.63, 27.52], [-8.25, 0.03, 28.47], [-8.19, 5.07, 28.47], [-11.71, 1.13, 28.56], [-11.65, 3.94, 28.52], [-12.73, 7.66, 29.2], [-7.47, 10.16, 48.61], [-9.74, 7.62, 48.18], [-7.48, 10.16, 45.29], [-9.74, 7.61, 44.85], [-9.73, 10.16, 42.13], [-7.47, 7.62, 41.67], [-5.21, 10.16, 38.79], [-7.47, 7.62, 38.33], [-7.54, 10.17, 35.5], [-9.75, 7.61, 35.07], [-7.62, 10.16, 31.98], [-10.11, 7.62, 31.53], [-7.47, 5.06, 48.61], [-9.74, 2.52, 48.18], [-7.48, 5.07, 45.29], [-9.74, 2.52, 44.85], [-9.73, 5.07, 42.13], [-7.47, 2.52, 41.67], [-5.21, 5.07, 38.79], [-7.47, 2.52, 38.33], [-7.53, 5.06, 35.52], [-9.75, 2.53, 35.1], [-7.61, 5.08, 31.98], [-10.01, 2.53, 31.62], [-11.99, 10.16, 48.61], [-0.7, 7.62, 48.18], [-12.0, 10.16, 45.29], [-0.7, 7.61, 44.85], [-0.69, 10.16, 42.13], [-11.99, 7.62, 41.67], [-9.73, 10.16, 38.79], [-11.99, 7.62, 38.33], [-11.95, 10.18, 35.82], [-0.72, 7.62, 35.35], [-11.99, 10.16, 32.6], [-0.61, 7.63, 32.13], [-11.99, 5.06, 48.61], [-0.7, 2.52, 48.18], [-12.0, 5.07, 45.29], [-0.7, 2.52, 44.85], [-0.69, 5.07, 42.13], [-11.99, 2.52, 41.67], [-9.73, 5.07, 38.79], [-11.99, 2.52, 38.33], [-11.96, 5.05, 35.81], [-0.69, 2.52, 35.05], [-12.0, 5.07, 32.59], [-0.37, 2.51, 31.72], [-2.95, 10.16, 48.61], [-5.22, 7.62, 48.18], [-2.96, 10.16, 45.29], [-5.22, 7.61, 44.85], [-5.21, 10.16, 42.13], [-2.95, 7.62, 41.67], [-0.69, 10.16, 38.79], [-2.95, 7.62, 38.33], [-2.98, 0.04, 35.53], [-5.22, 7.62, 35.42], [-2.81, 0.04, 31.95], [-5.14, 7.61, 32.01], [-2.95, 5.06, 48.61], [-5.22, 2.52, 48.18], [-2.96, 5.07, 45.29], [-5.22, 2.52, 44.85], [-5.21, 5.07, 42.13], [-2.95, 2.52, 41.67], [-0.69, 5.07, 38.79], [-2.95, 2.52, 38.33], [-2.97, 5.0, 35.52], [-5.25, 2.52, 35.06], [-2.8, 5.01, 31.95], [-5.22, 2.53, 31.53]], "largest_force_eV_per_A": 0.021}, "notes_on_the_results": {"warnings": ["The comparison with measurements had no search of the whole zone, and took every spin–orbit shift from r²SCAN, so it doesn't test how the edges of TlI are found here."]}, "run_times": ["structure search with the learned potential PET-MAD and D3 (156 atoms): 158 s on 16 vCPUs (Intel Xeon).", "r²SCAN+rVV10 potentials and edges of a bulk crystal in our DFT code, 2 runs (4 to 6 atoms): 6 to 13 s each on 16 vCPUs (AMD EPYC, Intel Xeon).", "HSE06 band edges of a bulk crystal in our DFT code, 2 runs (4 to 6 atoms): 13 to 25 s each on 16 vCPUs (AMD EPYC).", "r²SCAN+rVV10 relaxation of a slab in our DFT code, 3 runs (72 to 156 atoms): 93 to 891 s each on 16 vCPUs (AMD EPYC, Intel Xeon).", "r²SCAN+rVV10 single point of a slab in our DFT code, 3 runs (72 to 156 atoms): 101 to 344 s each on 16 vCPUs (AMD EPYC, Intel Xeon).", "HSE06 band edges of BaTe₂, at listed points and over the zone, in our DFT code (6 atoms): 19 s on 16 vCPUs (AMD EPYC).", "HSE06 band edges of TlI, at listed points and over the zone, in our DFT code (4 atoms): 14 s on 16 vCPUs (Intel Xeon).", "HSE06 band edges of TlI over the zone, without and with spin–orbit coupling, each started from r²SCAN, in our DFT code (4 atoms): 87 s on 16 vCPUs (Intel Xeon)."]}